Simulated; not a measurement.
{"material": "Pnnm FeAs₂(010) on P6₃mc ZnO(11-20)", "family": "junctions of semiconductors and insulators", "design": {"substrate": "ZnO", "film": "FeAs2", "fit": 1}, "method": "One abrupt interface between two stoichiometric slabs in vacuum, at 0 K, with the film strained to the substrate. Indices are on the axes of each space group's standard setting. Each crystal was relaxed beforehand in r²SCAN+rVV10 in VASP. The learned potential PET-MAD ranked its faces and endings, and with D3 chose the arrangement, and but for magnetic metals and some other magnets set the film's thinning and inner displacements and each slab's far face, which DFT holds as they are. r²SCAN+rVV10 in our DFT code (PAW, 480 eV, dipole correction) relaxed up to 6 Å on each side of the interface, and the same atoms of each slab alone, for up to three pairs of endings. The values are those of the pair with the highest work of separation less the cost of its two cuts, which is the potential's less what the bare slabs gain in DFT. Band edges are those of the unstrained bulk crystals in HSE06, plus any spin–orbit shift from r²SCAN in VASP, lined up by the atoms' potentials in each slab's middle, and followed to the interface along any field there.", "check_against_measurements": {"summary": "The valence offsets were compared with published measurements on 103 pairs, whatever face was measured, and the conduction offsets on 40, many of them derived from measured gaps. They were 0.91 and 0.93 eV off (root mean square). Half of the valence offsets were within 0.38 eV, but 19 missed by over 1 eV, and the worst by 3.9 eV. Sorted afterwards, those with a face that is said to be made neutral by a partly filled plane, or with a warning of a field, did no better than predicting no change, and those with a gap of over 6 eV were about 1.2 eV off. The work and the dipole are unchecked. About a fifth of the library was added after this comparison: most of its magnets, ordered alloys and semimetals, every crystal of over 24 atoms, and those with Pr, Nd or a noble gas.", "properties": {"valence offset": {"bar": "missed, with a mean error in a change of 0.92 eV, against a bar of 0.35 and 1.76 for predicting no change", "least_change_taken_as_resolved": "0.95 eV"}, "conduction offset": {"bar": "missed, with a mean error in a change of 0.70 eV, against a bar of 0.35 and 1.42 for predicting no change", "least_change_taken_as_resolved": "0.95 eV"}}}, "warnings": ["FeAs₂ is taken to have no magnetic order, and so has no spin here, whether or not r²SCAN would give it a moment.", "Nothing tests how far the two crystals would react in time, or whether this interface could be grown. Other faces, endings or oxygen contents can give very different values."], "substrate": {"formula": "ZnO", "space_group": "P6_3mc", "lattice_lengths_A": [3.232, 3.232, 5.202], "face": "(11-20)", "cells_in_the_ending": 1, "outer_planes_before_relaxing": "Zn₂O₂, Zn₂O₂ at 1.6 Å", "on_the_relaxed_bare_face": "each element's outermost atom lies at a depth of 0.0 Å for O and 0.2 Å for Zn", "hse06_gap_eV": 2.52, "r2scan_rvv10_gap_without_spin_orbit_coupling_eV": 1.19, "spin_orbit_coupling_included": true, "bare_ionisation_energy_eV": 7.19, "bare_electron_affinity_eV": 4.67}, "film": {"formula": "FeAs2", "space_group": "Pnnm", "lattice_lengths_A": [5.241, 5.952, 2.864], "face": "(010)", "cells_in_the_ending": 1, "outer_planes_before_relaxing": "As, Fe at 0.8 Å, As at 1.6 Å, As at 3.0 Å", "on_the_relaxed_bare_face": "each element's outermost atom lies at a depth of 0.0 Å for As and 1.0 Å for Fe", "note": "The lattice lengths are the unstrained crystal's, and the bare levels the strained film's.", "hse06_gap_eV": 1.32, "r2scan_rvv10_gap_without_spin_orbit_coupling_eV": 0.52, "spin_orbit_coupling_included": true, "bare_ionisation_energy_eV": 5.93, "bare_electron_affinity_eV": 4.61}, "fit": "2 cells of FeAs₂(010) on 1 of ZnO(11-20), with [100] along [0001], in 29.1 Å² and 104 atoms; the film is strained by −0.8% and −2.2% in the plane and +0.6% along its normal", "values": {"valence_offset_eV": 1.6, "conduction_offset_eV": 0.41, "work_of_separation_J_per_m2": 0.99, "shortest_distance_across_A": 1.81, "interface_dipole_eV": 0.34, "alignment": "staggered (type II), with the lower conduction edge in ZnO and the higher valence edge in FeAs₂"}, "standard_errors": {}, "definitions": {"valence_offset_eV": "The film's valence edge less the substrate's.", "conduction_offset_eV": "The film's conduction edge less the substrate's.", "work_of_separation_J_per_m2": "The energy to part the interface into two relaxed slabs, with the film still strained.", "shortest_distance_across_A": "The shortest distance between an atom of the substrate and one of the film.", "interface_dipole_eV": "How far joining raises the film's levels against the substrate's, from where a common vacuum level puts them."}, "search": ["the learned potential PET-MAD, with D3's dispersion, relaxed 32 placings, and has a work of separation of 1.20 J/m² for this one", "ZnO ends, before relaxing and in one cell of its face, in Zn₂O₂, Zn₂O₂ at 1.6 Å", "FeAs₂ ends, before relaxing and in one cell of its face, in As, Fe at 0.8 Å, As at 1.6 Å, As at 3.0 Å"], "other_endings": [], "bonding": "shortest distance across 1.81 Å (As–O, the film's atom first); contacts within 1.17 times their covalent radii and 0.7 Å of both atoms' shortest: As–O 3.4 per nm² at 1.81 Å, Fe–O 3.4 per nm² at 2.29 Å, As–Zn 3.4 per nm² at 2.37 Å, Fe–Zn 3.4 per nm² at 2.44 Å", "structure": {"cell_A": [[5.202, 0.0, 0.0], [0.0, 5.598, 0.0], [0.0, 0.0, 60.48]], "symbols": "Zn Zn O O Zn Zn O O Zn Zn O O Zn Zn O O Zn Zn O O Zn Zn O O Zn Zn O O Zn Zn O O Zn Zn O O Zn Zn O O Zn Zn O O Zn Zn O O Zn Zn O O Zn Zn O O As Fe As As Fe As As Fe As As Fe As As Fe As As Fe As As Fe As As Fe As As Fe As As Fe As As Fe As As Fe As As Fe As As Fe As As Fe As As Fe As", "substrate_atoms": 56, "positions_from_the_learned_potential_A": [[5.06, 0.71, 7.95], [2.47, 4.9, 7.95], [3.24, 0.98, 7.7], [0.64, 4.63, 7.7], [5.2, 3.69, 9.27], [2.6, 1.91, 9.27], [3.23, 3.76, 9.32], [0.63, 1.84, 9.32], [5.19, 0.92, 10.95], [2.59, 4.68, 10.95], [3.22, 0.95, 10.92], [0.62, 4.65, 10.92], [0.0, 3.73, 12.54], [2.6, 1.87, 12.54], [3.23, 3.73, 12.54], [0.63, 1.87, 12.54], [0.0, 0.93, 14.16], [2.6, 4.66, 14.16], [3.23, 0.93, 14.16], [0.63, 4.66, 14.16], [0.0, 3.73, 15.77], [2.6, 1.87, 15.77], [3.23, 3.73, 15.77], [0.63, 1.87, 15.77], [0.0, 0.93, 17.39], [2.6, 4.66, 17.39], [3.23, 0.93, 17.39], [0.63, 4.66, 17.39], [0.0, 3.73, 19.0], [2.6, 1.87, 19.0], [3.23, 3.73, 19.0], [0.63, 1.87, 19.0], [0.0, 0.93, 20.62], [2.6, 4.66, 20.62], [3.23, 0.93, 20.62], [0.63, 4.66, 20.62], [0.0, 3.73, 22.24], [2.6, 1.87, 22.24], [3.23, 3.73, 22.24], [0.63, 1.87, 22.24], [0.0, 0.94, 23.86], [2.59, 4.66, 23.82], [3.23, 0.91, 23.82], [0.62, 4.67, 23.88], [5.2, 3.75, 25.5], [2.55, 1.87, 25.35], [3.23, 3.7, 25.43], [0.58, 1.87, 25.52], [5.12, 1.0, 27.17], [2.6, 4.64, 26.98], [3.19, 0.88, 26.92], [0.61, 4.73, 27.11], [0.57, 3.95, 28.9], [2.3, 1.59, 28.45], [2.79, 3.55, 28.68], [0.46, 1.96, 28.82], [0.87, 2.05, 52.78], [2.47, 3.44, 51.78], [4.2, 2.04, 51.09], [1.62, 3.44, 49.71], [5.14, 2.04, 48.91], [3.48, 3.44, 48.08], [0.86, 2.04, 46.77], [2.55, 3.44, 45.94], [4.22, 2.04, 45.11], [1.63, 3.44, 43.77], [5.15, 2.04, 42.95], [3.47, 3.45, 42.12], [0.86, 2.04, 40.78], [2.55, 3.44, 39.95], [4.22, 2.04, 39.13], [1.63, 3.44, 37.79], [5.15, 2.04, 36.96], [3.47, 3.45, 36.13], [0.87, 2.04, 34.81], [2.54, 3.44, 33.98], [4.23, 2.04, 33.16], [1.55, 3.45, 31.87], [5.12, 2.03, 30.98], [3.46, 3.5, 30.38], [0.87, 4.85, 52.78], [2.47, 0.64, 51.78], [4.2, 4.84, 51.09], [1.62, 0.64, 49.71], [5.14, 4.84, 48.91], [3.48, 0.64, 48.08], [0.86, 4.84, 46.77], [2.55, 0.64, 45.94], [4.22, 4.84, 45.11], [1.63, 0.64, 43.77], [5.15, 4.84, 42.95], [3.47, 0.65, 42.12], [0.86, 4.84, 40.78], [2.55, 0.64, 39.95], [4.22, 4.84, 39.13], [1.63, 0.64, 37.79], [5.15, 4.84, 36.96], [3.47, 0.65, 36.13], [0.88, 4.84, 34.83], [2.54, 0.65, 34.0], [4.23, 4.85, 33.21], [1.61, 0.65, 31.85], [5.1, 4.86, 31.08], [3.46, 0.63, 30.27]], "relaxed_positions_A": [[5.06, 0.71, 7.95], [2.47, 4.9, 7.95], [3.24, 0.98, 7.7], [0.64, 4.63, 7.7], [5.2, 3.69, 9.27], [2.6, 1.91, 9.27], [3.23, 3.76, 9.32], [0.63, 1.84, 9.32], [5.19, 0.92, 10.95], [2.59, 4.68, 10.95], [3.22, 0.95, 10.92], [0.62, 4.65, 10.92], [0.0, 3.73, 12.54], [2.6, 1.87, 12.54], [3.23, 3.73, 12.54], [0.63, 1.87, 12.54], [0.0, 0.93, 14.16], [2.6, 4.66, 14.16], [3.23, 0.93, 14.16], [0.63, 4.66, 14.16], [0.0, 3.73, 15.77], [2.6, 1.87, 15.77], [3.23, 3.73, 15.77], [0.63, 1.87, 15.77], [0.0, 0.93, 17.39], [2.6, 4.66, 17.39], [3.23, 0.93, 17.39], [0.63, 4.66, 17.39], [0.0, 3.73, 19.0], [2.6, 1.87, 19.0], [3.23, 3.73, 19.0], [0.63, 1.87, 19.0], [0.0, 0.93, 20.62], [2.6, 4.66, 20.62], [3.23, 0.93, 20.62], [0.63, 4.66, 20.62], [0.0, 3.73, 22.24], [2.6, 1.87, 22.24], [3.23, 3.73, 22.24], [0.63, 1.87, 22.24], [0.0, 0.94, 23.87], [2.59, 4.66, 23.84], [3.24, 0.91, 23.81], [0.62, 4.67, 23.86], [5.21, 3.76, 25.51], [2.55, 1.87, 25.36], [3.24, 3.7, 25.44], [0.59, 1.88, 25.5], [5.12, 1.02, 27.18], [2.63, 4.63, 27.01], [3.2, 0.88, 26.91], [0.65, 4.76, 27.08], [0.57, 4.04, 28.91], [2.29, 1.57, 28.45], [2.85, 3.52, 28.69], [0.47, 2.02, 28.79], [0.85, 2.04, 52.84], [2.46, 3.43, 51.84], [4.19, 2.03, 51.15], [1.6, 3.43, 49.76], [5.13, 2.03, 48.97], [3.47, 3.43, 48.14], [0.85, 2.03, 46.82], [2.53, 3.43, 46.0], [4.21, 2.03, 45.17], [1.61, 3.43, 43.83], [5.14, 2.03, 43.0], [3.45, 3.43, 42.18], [0.85, 2.03, 40.84], [2.53, 3.43, 40.01], [4.21, 2.03, 39.18], [1.61, 3.43, 37.84], [5.14, 2.03, 37.02], [3.45, 3.43, 36.19], [0.86, 2.03, 34.85], [2.54, 3.43, 34.02], [4.22, 2.02, 33.2], [1.56, 3.45, 31.87], [5.13, 2.03, 31.02], [3.49, 3.5, 30.39], [0.85, 4.83, 52.84], [2.46, 0.63, 51.84], [4.19, 4.83, 51.15], [1.6, 0.63, 49.76], [5.13, 4.83, 48.97], [3.47, 0.63, 48.14], [0.85, 4.83, 46.82], [2.53, 0.63, 46.0], [4.21, 4.83, 45.17], [1.61, 0.63, 43.83], [5.14, 4.83, 43.0], [3.45, 0.63, 42.18], [0.85, 4.83, 40.84], [2.53, 0.63, 40.01], [4.21, 4.83, 39.18], [1.61, 0.63, 37.84], [5.14, 4.83, 37.02], [3.45, 0.63, 36.19], [0.86, 4.83, 34.88], [2.53, 0.64, 34.04], [4.22, 4.84, 33.24], [1.62, 0.64, 31.86], [5.1, 4.83, 31.11], [3.49, 0.63, 30.27]], "largest_force_eV_per_A": 0.02}, "run_times": ["structure search with the learned potential PET-MAD and D3 (104 atoms): 130 s on 16 vCPUs (AMD EPYC).", "r²SCAN+rVV10 potentials and edges of a bulk crystal in our DFT code, 2 runs (4 to 6 atoms): 4 to 11 s each on 16 vCPUs (AMD EPYC).", "HSE06 band edges of a bulk crystal in our DFT code, 2 runs (4 to 6 atoms): 8 to 13 s each on 16 vCPUs (AMD EPYC, Intel Xeon).", "r²SCAN+rVV10 relaxation of a slab in our DFT code, 3 runs (48 to 104 atoms): 39 to 474 s each on 16 vCPUs (AMD EPYC, Intel Xeon).", "r²SCAN+rVV10 single point of a slab in our DFT code, 3 runs (48 to 104 atoms): 18 to 138 s each on 16 vCPUs (AMD EPYC)."]}